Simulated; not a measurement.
{"formula": "La2Pd2Au", "space_group": "Cmmm", "property": "Bader charges", "method": {"name": "r²SCAN, with Bader's analysis of the density", "program": "our DFT code", "known_error": "In our tests on over 100 crystals, our DFT code's and VASP's mean charges of an element differed by 0.01 e in the median, and by about 0.3 e at most, in perchlorates, where our DFT code's match a calculation with all the electrons."}, "notes": ["A Bader charge is not an oxidation state: in a salt it's usually smaller, and in an alloy it also counts how the atoms share the space.", "Our own script averages the atoms' charges, and gives any maximum of the density on a bond between two like atoms of a non-metal or metalloid to those atoms.", "Electrons between the atoms, as in an electride, count as an atom's unless the density has a maximum there.", "The values leave out spin–orbit coupling."], "caution": "The crystal's structure or ground state is in some doubt; see the notes after the results.", "values": {"mean_charges_e": {"La": 1.52, "Pd": -0.93, "Au": -1.19}, "mean_basin_volumes_Å3": {"La": 22.0, "Pd": 22.6, "Au": 30.4}}, "structure": {"cell": {"a": 4.114, "b": 15.003, "c": 3.876}, "sites": [["La", "4i", 0, 0.1255, 0], ["Pd", "4j", 0, 0.3115, 0.5], ["Au", "2c", 0.5, 0, 0.5]], "relaxed_in": "r²SCAN", "starting_structure": "a guess, made by putting other elements into another crystal's structure, and relaxing or resizing it with learned potentials"}, "ground_state": {"method": "r²SCAN", "program": "our DFT code", "energy_above_hull_meV_per_atom": 3, "magnetic_order": "none"}, "notes_on_the_results": {"notes": ["The remaining notes are on the crystal's structure and ground state.", "Learned potentials relaxed some other structures of this formula and put them higher, and DFT didn't calculate them, so one may still be lower."]}, "run_times": {"this_property": ["Our DFT code, r²SCAN single point with Bader charges (5 atoms, 792 k-points): 23 s on 4 vCPUs (AMD EPYC)."]}}